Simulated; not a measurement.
{"material": "I4/mmm Ba₂ZrS₄(001) on Ia-3 Lu₂O₃(100)", "family": "junctions of semiconductors and insulators", "design": {"substrate": "Lu2O3", "film": "Ba2ZrS4", "fit": 1}, "method": "One abrupt interface between two stoichiometric slabs in vacuum, at 0 K, with the film strained to the substrate. Indices are on the axes of each space group's standard setting. Each crystal was relaxed beforehand in r²SCAN+rVV10 in VASP. The learned potential PET-MAD ranked its faces and endings, and with D3 chose the arrangement, and but for magnetic metals and some other magnets set the film's thinning and inner displacements and each slab's far face, which DFT holds as they are. r²SCAN+rVV10 in our DFT code (PAW, 480 eV, dipole correction) relaxed up to 6 Å on each side of the interface, and the same atoms of each slab alone, for up to three pairs of endings. The values are those of the pair with the highest work of separation less the cost of its two cuts, which is the potential's less what the bare slabs gain in DFT. Band edges are those of the unstrained bulk crystals in HSE06, plus any spin–orbit shift from r²SCAN in VASP, lined up by the atoms' potentials in each slab's middle, and followed to the interface along any field there.", "check_against_measurements": {"summary": "The valence offsets were compared with published measurements on 103 pairs, whatever face was measured, and the conduction offsets on 40, many of them derived from measured gaps. They were 0.91 and 0.93 eV off (root mean square). Half of the valence offsets were within 0.38 eV, but 19 missed by over 1 eV, and the worst by 3.9 eV. Sorted afterwards, those with a face that is said to be made neutral by a partly filled plane, or with a warning of a field, did no better than predicting no change, and those with a gap of over 6 eV were about 1.2 eV off. The work and the dipole are unchecked. About a fifth of the library was added after this comparison: most of its magnets, ordered alloys and semimetals, every crystal of over 24 atoms, and those with Pr, Nd or a noble gas.", "properties": {"valence offset": {"bar": "missed, with a mean error in a change of 0.92 eV, against a bar of 0.35 and 1.76 for predicting no change", "least_change_taken_as_resolved": "0.95 eV"}, "conduction offset": {"bar": "missed, with a mean error in a change of 0.70 eV, against a bar of 0.35 and 1.42 for predicting no change", "least_change_taken_as_resolved": "0.95 eV"}}}, "warnings": ["The 4f electrons of Lu are held in the core, as for a trivalent atom, by pslibrary's PAW files with an added f projector that was set by agreement with VASP.", "Only those faces of Lu₂O₃ that have small cells were tried, so it may have one of lower energy.", "Nothing tests how far the two crystals would react in time, or whether this interface could be grown. Other faces, endings or oxygen contents can give very different values."], "caution": "Some of these results are doubtful; see the notes after them.", "substrate": {"formula": "Lu2O3", "space_group": "Ia-3", "face": "(100)", "cells_in_the_ending": 1, "outer_planes_before_relaxing": "O, Lu₂ at 1.2 Å, Lu₂ at 1.6 Å, O₇ at 2.4 Å (the cut goes through a plane of O₈, and leaves it partly filled, with O)", "on_the_relaxed_bare_face": "each element's outermost atom lies at a depth of 0.0 Å for O and 1.2 Å for Lu", "hse06_gap_eV": 5.72, "r2scan_rvv10_gap_without_spin_orbit_coupling_eV": 4.64, "spin_orbit_coupling_included": true, "bare_ionisation_energy_eV": 5.88, "bare_electron_affinity_eV": 0.16}, "film": {"formula": "Ba2ZrS4", "space_group": "I4/mmm", "face": "(001)", "cells_in_the_ending": 1, "outer_planes_before_relaxing": "S, Ba at 0.3 Å, ZrS₂ at 2.6 Å", "on_the_relaxed_bare_face": "each element's outermost atom lies at a depth of 0.0 Å for S, 0.5 Å for Ba and 2.5 Å for Zr", "note": "The lattice lengths are the unstrained crystal's, and the bare levels the strained film's.", "hse06_gap_eV": 1.36, "r2scan_rvv10_gap_without_spin_orbit_coupling_eV": 0.9, "spin_orbit_coupling_included": true, "bare_ionisation_energy_eV": 5.02, "bare_electron_affinity_eV": 3.66}, "fit": "4 cells of Ba₂ZrS₄(001) on 1 of Lu₂O₃(100), with [100] along [001], in 104.8 Å² and 244 atoms; the film is strained by +3.2% and +3.2% in the plane and −1.5% along its normal", "values": {"valence_offset_eV": 1.34, "conduction_offset_eV": -3.02, "work_of_separation_J_per_m2": 1.36, "shortest_distance_across_A": 2.29, "interface_dipole_eV": 0.48, "alignment": "straddling (type I), with the lower conduction edge in Ba₂ZrS₄ and the higher valence edge in Ba₂ZrS₄"}, "standard_errors": {}, "definitions": {"valence_offset_eV": "The film's valence edge less the substrate's.", "conduction_offset_eV": "The film's conduction edge less the substrate's.", "work_of_separation_J_per_m2": "The energy to part the interface into two relaxed slabs, with the film still strained.", "shortest_distance_across_A": "The shortest distance between an atom of the substrate and one of the film.", "interface_dipole_eV": "How far joining raises the film's levels against the substrate's, from where a common vacuum level puts them."}, "search": ["the learned potential PET-MAD, with D3's dispersion, relaxed 32 placings of 2 pairs of endings, and has a work of separation of 1.41 J/m² for this one", "Lu₂O₃ ends, before relaxing and in one cell of its face, in O, Lu₂ at 1.2 Å, Lu₂ at 1.6 Å, O₇ at 2.4 Å (the cut goes through a plane of O₈, and leaves it partly filled, with O)", "Ba₂ZrS₄ ends, before relaxing and in one cell of its face, in S, Ba at 0.3 Å, ZrS₂ at 2.6 Å"], "other_endings": ["in the same DFT with Lu₂O₃ ending in O₂, Lu₂ at 1.2 Å, Lu₂ at 1.6 Å, O₆ at 2.4 Å (the cut goes through a plane of O₈, and leaves it partly filled, with O₂), which ranks 0.15 J/m² behind: valence offset +1.98 eV, conduction offset −2.37 eV, dipole −0.80 eV and work of separation 1.15 J/m², with a bare ionisation energy of 7.80 eV for Lu₂O₃ and Ba–O nearest across (its joined cell's furthest atom, of Ba, moved 1.93 Å; less sure, for states deep in a bare slab's gap, a rearranged joined cell and the start of a reaction or of mixing)"], "bonding": "shortest distance across 2.29 Å (Ba–O, the film's atom first); contacts within 1.17 times their covalent radii and 0.7 Å of both atoms' shortest: Ba–O 5.7 per nm² at 2.29–2.84 Å, S–Lu 7.6 per nm² at 2.72–3.35 Å", "structure": {"cell_A": [[10.239, 0.0, 0.0], [0.0, 10.239, 0.0], [0.0, 0.0, 57.6]], "symbols": "O Lu Lu Lu Lu O O O O O O O O O O O Lu Lu Lu Lu Lu Lu Lu Lu O O O O O O O O O O O O Lu Lu Lu Lu Lu Lu Lu Lu O O O O O O O O O O O O Lu Lu Lu Lu Lu Lu Lu Lu O O O O O O O O O O O O Lu Lu Lu Lu Lu Lu Lu Lu O O O O O O O O O O O O Lu Lu Lu Lu Lu Lu Lu Lu O O O O O O O O O O O O Lu Lu Lu Lu Lu Lu Lu Lu O O O O O O O O O O O O Lu Lu Lu Lu Lu Lu Lu Lu O O O O O O O O O O O Lu Lu Lu Lu O S Ba Zr S S Ba S S Ba Zr S S Ba S S Ba Zr S S Ba S S Ba Zr S S Ba S S Ba Zr S S Ba S S Ba Zr S S Ba S S Ba Zr S S Ba S S Ba Zr S S Ba S S Ba Zr S S Ba S S Ba Zr S S Ba S S Ba Zr S S Ba S S Ba Zr S S Ba S", "substrate_atoms": 160, "positions_from_the_learned_potential_A": [[8.64, 6.4, 6.78], [4.77, 7.44, 7.99], [9.75, 7.62, 7.99], [2.53, 0.13, 8.33], [7.92, 5.1, 8.24], [1.36, 8.55, 8.72], [9.25, 3.62, 9.0], [6.37, 6.76, 8.94], [3.85, 1.58, 8.96], [3.63, 6.19, 9.05], [8.79, 9.01, 9.08], [6.96, 0.85, 9.21], [6.46, 4.0, 9.43], [1.24, 1.13, 9.52], [9.1, 6.34, 9.56], [4.07, 9.03, 9.09], [7.63, 7.8, 10.43], [7.76, 2.46, 10.17], [2.67, 2.43, 10.49], [2.55, 7.62, 10.39], [5.29, 0.43, 10.22], [10.12, 4.73, 10.54], [10.18, 9.93, 10.39], [5.22, 5.33, 10.4], [9.19, 1.22, 11.48], [4.03, 3.87, 11.45], [6.14, 9.03, 11.44], [1.13, 6.34, 11.4], [3.58, 1.1, 11.78], [1.57, 9.1, 11.7], [6.69, 6.24, 11.76], [8.69, 4.01, 11.82], [3.88, 6.68, 11.86], [6.37, 1.62, 11.85], [8.98, 8.69, 11.91], [1.26, 3.55, 11.77], [2.58, 5.12, 12.66], [7.64, 0.05, 12.64], [9.9, 2.55, 13.0], [0.33, 7.69, 12.99], [5.44, 7.68, 12.99], [4.82, 2.54, 13.0], [7.67, 5.12, 13.34], [2.56, 10.23, 13.32], [6.35, 3.56, 14.13], [3.89, 8.68, 14.13], [1.23, 1.56, 14.13], [9.01, 6.68, 14.13], [6.68, 9.13, 14.25], [8.68, 1.11, 14.25], [3.56, 4.01, 14.25], [1.56, 6.23, 14.25], [1.11, 9.01, 14.58], [6.23, 6.35, 14.58], [4.01, 1.23, 14.58], [9.13, 3.89, 14.58], [2.56, 2.56, 15.58], [2.56, 7.68, 15.58], [7.68, 7.68, 15.58], [7.68, 2.56, 15.58], [0.0, 5.46, 15.58], [5.12, 9.9, 15.58], [5.12, 4.78, 15.58], [0.0, 0.34, 15.58], [4.01, 6.35, 16.58], [9.13, 9.01, 16.58], [1.11, 3.89, 16.58], [6.23, 1.23, 16.58], [8.68, 6.23, 16.91], [6.68, 4.01, 16.91], [1.56, 1.11, 16.91], [3.56, 9.13, 16.91], [9.01, 1.56, 17.03], [1.23, 6.68, 17.03], [3.89, 3.56, 17.03], [6.35, 8.68, 17.03], [7.68, 0.0, 17.8], [2.56, 5.12, 17.8], [4.78, 7.68, 18.14], [5.46, 2.56, 18.14], [0.34, 2.56, 18.14], [9.9, 7.68, 18.14], [2.56, 0.0, 18.48], [7.68, 5.12, 18.48], [1.23, 8.68, 19.25], [9.01, 3.56, 19.25], [6.35, 6.68, 19.25], [3.89, 1.56, 19.25], [1.56, 4.01, 19.37], [3.56, 6.23, 19.37], [8.68, 9.13, 19.37], [6.68, 1.11, 19.37], [6.23, 3.89, 19.7], [1.11, 1.23, 19.7], [9.13, 6.35, 19.7], [4.01, 9.01, 19.7], [7.68, 7.68, 20.7], [7.68, 2.56, 20.7], [2.56, 2.56, 20.7], [2.56, 7.68, 20.7], [5.12, 0.34, 20.7], [0.0, 4.78, 20.7], [0.0, 9.9, 20.7], [5.12, 5.46, 20.7], [9.13, 1.23, 21.7], [4.01, 3.89, 21.7], [6.23, 9.01, 21.7], [1.11, 6.35, 21.7], [3.56, 1.11, 22.03], [1.56, 9.13, 22.03], [6.68, 6.23, 22.03], [8.68, 4.01, 22.03], [3.89, 6.68, 22.15], [6.35, 1.56, 22.15], [9.01, 8.68, 22.15], [1.23, 3.56, 22.15], [2.57, 5.11, 22.91], [7.67, 0.03, 22.94], [9.88, 2.55, 23.27], [0.35, 7.67, 23.29], [5.43, 7.7, 23.28], [4.8, 2.57, 23.28], [7.7, 5.16, 23.64], [2.58, 10.18, 23.61], [6.38, 3.61, 24.37], [3.9, 8.62, 24.48], [1.21, 1.49, 24.26], [9.04, 6.72, 24.62], [6.67, 9.19, 24.56], [8.64, 1.13, 24.53], [3.57, 4.02, 24.43], [1.59, 6.19, 24.5], [1.08, 8.96, 24.84], [6.28, 6.44, 24.86], [4.06, 1.19, 24.82], [9.16, 3.93, 24.86], [2.54, 2.48, 25.71], [2.6, 7.69, 26.06], [7.62, 7.87, 25.85], [7.67, 2.65, 25.93], [0.17, 5.43, 25.81], [5.01, 9.88, 26.04], [5.13, 4.88, 25.85], [10.2, 0.25, 25.82], [3.9, 6.22, 27.03], [9.09, 9.02, 27.06], [1.14, 3.82, 26.84], [6.24, 1.24, 27.01], [6.58, 3.99, 27.23], [1.53, 1.0, 26.95], [3.55, 9.08, 27.3], [9.02, 1.67, 27.36], [1.16, 6.58, 27.36], [3.92, 3.52, 26.96], [6.45, 8.7, 27.42], [7.7, 0.11, 28.13], [2.56, 4.85, 28.08], [5.2, 2.72, 28.31], [0.71, 2.24, 28.34], [2.7, 2.8, 28.96], [5.36, 5.34, 50.82], [2.83, 7.91, 50.34], [5.39, 5.35, 48.31], [5.39, 7.91, 48.28], [2.82, 5.35, 48.28], [2.82, 7.91, 46.11], [0.25, 0.23, 45.73], [2.81, 7.91, 43.06], [0.26, 0.23, 42.68], [2.81, 7.91, 40.51], [2.82, 5.35, 40.51], [5.37, 7.91, 40.51], [5.38, 5.35, 38.35], [2.81, 7.91, 37.97], [5.37, 5.35, 35.29], [2.82, 7.91, 34.91], [0.23, 0.18, 32.82], [0.22, 7.9, 32.55], [2.82, 0.11, 32.68], [4.79, 7.91, 29.13], [9.94, 0.56, 30.19], [0.24, 5.34, 50.82], [7.95, 7.91, 50.34], [0.27, 5.35, 48.31], [0.27, 7.91, 48.28], [7.94, 5.35, 48.28], [7.94, 7.91, 46.11], [5.37, 0.23, 45.73], [7.93, 7.91, 43.06], [5.38, 0.23, 42.68], [7.93, 7.91, 40.51], [7.94, 5.35, 40.51], [0.25, 7.91, 40.51], [0.26, 5.35, 38.35], [7.93, 7.91, 37.97], [0.25, 5.35, 35.29], [7.94, 7.91, 34.91], [5.45, 0.21, 32.82], [5.41, 7.92, 32.54], [7.94, 0.25, 32.94], [0.16, 7.86, 29.24], [5.83, 0.7, 30.13], [5.36, 0.22, 50.82], [2.83, 2.79, 50.34], [5.39, 0.23, 48.31], [5.39, 2.79, 48.28], [2.82, 0.23, 48.28], [2.82, 2.79, 46.11], [0.25, 5.35, 45.73], [2.81, 2.79, 43.06], [0.26, 5.35, 42.68], [2.81, 2.79, 40.51], [2.82, 0.23, 40.51], [5.37, 2.79, 40.51], [5.38, 0.23, 38.35], [2.81, 2.79, 37.97], [5.37, 0.23, 35.29], [2.82, 2.79, 34.91], [0.27, 5.38, 32.81], [0.22, 2.78, 32.97], [2.81, 5.45, 32.89], [2.85, 2.82, 31.27], [0.41, 4.82, 30.13], [0.24, 0.22, 50.82], [7.95, 2.79, 50.34], [0.27, 0.23, 48.31], [0.27, 2.79, 48.28], [7.94, 0.23, 48.28], [7.94, 2.79, 46.11], [5.37, 5.35, 45.73], [7.93, 2.79, 43.06], [5.38, 5.35, 42.68], [7.93, 2.79, 40.51], [7.94, 0.23, 40.51], [0.25, 2.79, 40.51], [0.26, 0.23, 38.35], [7.93, 2.79, 37.97], [0.25, 0.23, 35.29], [7.94, 2.79, 34.91], [5.37, 5.41, 32.79], [5.45, 2.79, 32.98], [7.94, 5.39, 32.75], [7.97, 2.96, 30.9], [5.12, 4.82, 30.18]], "relaxed_positions_A": [[8.64, 6.4, 6.78], [4.77, 7.44, 7.99], [9.75, 7.62, 7.99], [2.53, 0.13, 8.33], [7.92, 5.1, 8.24], [1.36, 8.55, 8.72], [9.25, 3.62, 9.0], [6.37, 6.76, 8.94], [3.85, 1.58, 8.96], [3.63, 6.19, 9.05], [8.79, 9.01, 9.08], [6.96, 0.85, 9.21], [6.46, 4.0, 9.43], [1.24, 1.13, 9.52], [9.1, 6.34, 9.56], [4.07, 9.03, 9.09], [7.63, 7.8, 10.43], [7.76, 2.46, 10.17], [2.67, 2.43, 10.49], [2.55, 7.62, 10.39], [5.29, 0.43, 10.22], [10.12, 4.73, 10.54], [10.18, 9.93, 10.39], [5.22, 5.33, 10.4], [9.19, 1.22, 11.48], [4.03, 3.87, 11.45], [6.14, 9.03, 11.44], [1.13, 6.34, 11.4], [3.58, 1.1, 11.78], [1.57, 9.1, 11.7], [6.69, 6.24, 11.76], [8.69, 4.01, 11.82], [3.88, 6.68, 11.86], [6.37, 1.62, 11.85], [8.98, 8.69, 11.91], [1.26, 3.55, 11.77], [2.58, 5.12, 12.66], [7.64, 0.05, 12.64], [9.9, 2.55, 13.0], [0.33, 7.69, 12.99], [5.44, 7.68, 12.99], [4.82, 2.54, 13.0], [7.67, 5.12, 13.34], [2.56, 10.23, 13.32], [6.35, 3.56, 14.13], [3.89, 8.68, 14.13], [1.23, 1.56, 14.13], [9.01, 6.68, 14.13], [6.68, 9.13, 14.25], [8.68, 1.11, 14.25], [3.56, 4.01, 14.25], [1.56, 6.23, 14.25], [1.11, 9.01, 14.58], [6.23, 6.35, 14.58], [4.01, 1.23, 14.58], [9.13, 3.89, 14.58], [2.56, 2.56, 15.58], [2.56, 7.68, 15.58], [7.68, 7.68, 15.58], [7.68, 2.56, 15.58], [0.0, 5.46, 15.58], [5.12, 9.9, 15.58], [5.12, 4.78, 15.58], [0.0, 0.34, 15.58], [4.01, 6.35, 16.58], [9.13, 9.01, 16.58], [1.11, 3.89, 16.58], [6.23, 1.23, 16.58], [8.68, 6.23, 16.91], [6.68, 4.01, 16.91], [1.56, 1.11, 16.91], [3.56, 9.13, 16.91], [9.01, 1.56, 17.03], [1.23, 6.68, 17.03], [3.89, 3.56, 17.03], [6.35, 8.68, 17.03], [7.68, 0.0, 17.8], [2.56, 5.12, 17.8], [4.78, 7.68, 18.14], [5.46, 2.56, 18.14], [0.34, 2.56, 18.14], [9.9, 7.68, 18.14], [2.56, 0.0, 18.48], [7.68, 5.12, 18.48], [1.23, 8.68, 19.25], [9.01, 3.56, 19.25], [6.35, 6.68, 19.25], [3.89, 1.56, 19.25], [1.56, 4.01, 19.37], [3.56, 6.23, 19.37], [8.68, 9.13, 19.37], [6.68, 1.11, 19.37], [6.23, 3.89, 19.7], [1.11, 1.23, 19.7], [9.13, 6.35, 19.7], [4.01, 9.01, 19.7], [7.68, 7.68, 20.7], [7.68, 2.56, 20.7], [2.56, 2.56, 20.7], [2.56, 7.68, 20.7], [5.12, 0.34, 20.7], [0.0, 4.78, 20.7], [0.0, 9.9, 20.7], [5.12, 5.46, 20.7], [9.13, 1.23, 21.7], [4.01, 3.89, 21.7], [6.23, 9.01, 21.7], [1.11, 6.35, 21.7], [3.56, 1.11, 22.03], [1.56, 9.13, 22.03], [6.68, 6.23, 22.03], [8.68, 4.01, 22.03], [3.89, 6.68, 22.15], [6.35, 1.56, 22.15], [9.01, 8.68, 22.15], [1.23, 3.56, 22.15], [2.57, 5.11, 22.88], [7.67, 0.03, 22.91], [9.88, 2.56, 23.25], [0.35, 7.68, 23.27], [5.45, 7.69, 23.26], [4.79, 2.57, 23.25], [7.7, 5.15, 23.62], [2.58, 10.19, 23.6], [6.37, 3.62, 24.34], [3.9, 8.63, 24.42], [1.21, 1.49, 24.24], [9.05, 6.71, 24.58], [6.67, 9.18, 24.51], [8.63, 1.14, 24.49], [3.56, 4.0, 24.4], [1.59, 6.21, 24.46], [1.1, 8.96, 24.82], [6.28, 6.43, 24.84], [4.04, 1.19, 24.79], [9.15, 3.93, 24.83], [2.54, 2.48, 25.67], [2.61, 7.68, 25.96], [7.62, 7.88, 25.79], [7.67, 2.64, 25.86], [0.18, 5.44, 25.74], [5.03, 9.88, 25.95], [5.12, 4.85, 25.78], [10.21, 0.28, 25.77], [3.88, 6.2, 26.93], [9.07, 9.06, 26.97], [1.15, 3.84, 26.75], [6.25, 1.24, 26.92], [6.58, 3.97, 27.16], [1.51, 1.05, 26.91], [3.56, 9.08, 27.19], [9.0, 1.68, 27.29], [1.18, 6.58, 27.28], [3.93, 3.5, 26.92], [6.45, 8.72, 27.34], [7.7, 0.12, 28.04], [2.56, 4.86, 27.98], [5.25, 2.73, 28.21], [0.66, 2.29, 28.25], [2.59, 2.88, 28.91], [5.35, 5.34, 50.75], [2.82, 7.91, 50.27], [5.38, 5.35, 48.25], [5.38, 7.9, 48.22], [2.81, 5.34, 48.22], [2.81, 7.91, 46.04], [0.24, 0.23, 45.66], [2.8, 7.91, 42.99], [0.25, 0.23, 42.61], [2.81, 7.91, 40.44], [2.81, 5.35, 40.45], [5.36, 7.91, 40.45], [5.37, 5.35, 38.28], [2.8, 7.9, 37.9], [5.36, 5.35, 35.23], [2.81, 7.91, 34.85], [0.22, 0.2, 32.73], [0.22, 7.91, 32.48], [2.81, 0.13, 32.63], [4.76, 7.92, 29.01], [9.95, 0.56, 30.12], [0.23, 5.34, 50.75], [7.94, 7.91, 50.27], [0.26, 5.35, 48.25], [0.26, 7.9, 48.22], [7.93, 5.34, 48.22], [7.93, 7.91, 46.04], [5.36, 0.23, 45.66], [7.92, 7.91, 42.99], [5.37, 0.23, 42.61], [7.93, 7.91, 40.44], [7.93, 5.35, 40.45], [0.25, 7.91, 40.45], [0.25, 5.35, 38.28], [7.92, 7.9, 37.9], [0.24, 5.35, 35.23], [7.93, 7.91, 34.85], [5.44, 0.22, 32.74], [5.4, 7.92, 32.47], [7.93, 0.26, 32.87], [0.14, 7.89, 29.12], [5.82, 0.7, 30.05], [5.35, 0.22, 50.75], [2.82, 2.79, 50.27], [5.38, 0.23, 48.25], [5.38, 2.78, 48.22], [2.81, 0.22, 48.22], [2.81, 2.79, 46.04], [0.24, 5.34, 45.66], [2.8, 2.79, 42.99], [0.25, 5.35, 42.61], [2.81, 2.79, 40.44], [2.81, 0.23, 40.45], [5.36, 2.79, 40.45], [5.37, 0.23, 38.28], [2.8, 2.79, 37.9], [5.36, 0.23, 35.23], [2.81, 2.79, 34.85], [0.26, 5.4, 32.71], [0.22, 2.78, 32.89], [2.8, 5.44, 32.82], [2.84, 2.82, 31.19], [0.33, 4.86, 30.08], [0.23, 0.22, 50.75], [7.94, 2.79, 50.27], [0.26, 0.23, 48.25], [0.26, 2.78, 48.22], [7.93, 0.22, 48.22], [7.93, 2.79, 46.04], [5.36, 5.34, 45.66], [7.92, 2.79, 42.99], [5.37, 5.35, 42.61], [7.93, 2.79, 40.44], [7.93, 0.23, 40.45], [0.25, 2.79, 40.45], [0.25, 0.23, 38.28], [7.92, 2.79, 37.9], [0.24, 0.23, 35.23], [7.93, 2.79, 34.85], [5.37, 5.41, 32.7], [5.44, 2.79, 32.92], [7.93, 5.38, 32.71], [7.97, 2.97, 30.83], [5.14, 4.82, 30.11]], "largest_force_eV_per_A": 0.009}, "notes_on_the_results": {"known_limit": "Where our DFT code holds a lanthanide's 4f shell in the core, it uses pslibrary's PAW files with an added f projector. That projector was set by agreement with VASP, so a repeat in VASP isn't wholly independent. Our DFT code often warns that a k-mesh, which is shifted off Γ, lacks the crystal's symmetry. For 107 bulk crystals with that warning, the HSE06 gaps were within 0.1 eV of VASP's. Its effect on the slabs is untested. ", "warnings": ["Alone, the slab of Lu₂O₃ has states deep in its gap, as a face that isn't fully reconstructed does. Its bare levels, the dipole and the work may therefore be far from a real surface's, and so may the line-up where the crystals hardly bond.", "In the slab of Ba₂ZrS₄, the elements' potentials have shifted from the bulk's by amounts that differ by 0.33 eV, and their mean places its edges.", "The joined cell has rearranged, moving an atom of O in Lu₂O₃ by 1.7 Å and an atom of Ba in Ba₂ZrS₄ by 2.8 Å, and another search could end elsewhere.", "The crystals have begun to react or mix, and the values include that. These atoms have lost at least half of their shortest bonds to their own crystal, and are bonded to the other: 2 Ba of Ba₂ZrS₄ (from S to O)."]}, "run_times": ["structure search with the learned potential PET-MAD and D3 (244 atoms): 665 s on 16 vCPUs (Intel Xeon).", "r²SCAN+rVV10 potentials and edges of a bulk crystal in our DFT code (40 atoms): 13 s on 16 vCPUs (AMD EPYC).", "HSE06 band edges of a bulk crystal in our DFT code (40 atoms): 102 s on 60 vCPUs (AMD EPYC).", "r²SCAN+rVV10 potentials and edges of a bulk crystal in our DFT code (7 atoms): 7 s on 16 vCPUs (AMD EPYC).", "HSE06 band edges of a bulk crystal in our DFT code (7 atoms): 10 s on 16 vCPUs (AMD EPYC).", "r²SCAN+rVV10 relaxation of a slab in our DFT code, 5 runs (160 to 244 atoms): 1,081 to 17,444 s each on 16 vCPUs (AMD EPYC, Intel Xeon).", "r²SCAN+rVV10 single point of a slab in our DFT code, 4 runs (160 to 244 atoms): 361 to 2,017 s each on 16 vCPUs (AMD EPYC, Intel Xeon).", "r²SCAN+rVV10 relaxation of a slab in our DFT code (84 atoms): 81 s on 16 vCPUs (Intel Xeon).", "r²SCAN+rVV10 single point of a slab in our DFT code (84 atoms): 42 s on 16 vCPUs (Intel Xeon)."]}